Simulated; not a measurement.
{"series": "Selective deposition: RuO₄ [ruthenium tetroxide] on a layer of Si(nBu)(OH)₃ [butyltrihydroxysilane] on each surface", "what_changes": "the surface", "about": "These values are gathered from the members' own records, and the series may have further members that aren't given here. A pair of members is compared in the methods that have both. The methods disagree on it if two put it in opposite orders, each by more than any stated margin, and it's otherwise too close to tell if one is within that margin. Signs are counted likewise. A percentage is null where the mean size is within the margin. Agreement between methods doesn't show that they're right.", "quantities": [{"quantity": "the whole precursor's adsorption energy on the full layer, in eV", "methods_and_checks": ["Plane-wave PAW DFT on slabs in the DFT code. Learned potentials proposed the structures, r²SCAN+rVV10 converged them, and any other method is a single point on those. Energies have no zero-point terms. Each member has the fastest of its searched reactions, by transition-state theory at 250 °C and 10 Pa, so the sort can change along the series. A product can fall back until its by-product leaves, or until a further step uses it up, which is assumed to take a second. An H atom that splits off an arriving molecule on a metal is assumed not to return. The layer is one packing in a small periodic cell, on an ideal slab, and a missing molecule repeats in every cell. A real layer has a range of gaps, and boundaries and dirt, and can spread aside to make room. A co-reactant can also change it, as by hydrolysing a silane's remaining ligands. So these numbers don't say whether a real film grows. No barrier in a layer has been checked against a measurement. Forty cases on layers were searched again, from another seed and with twice the effort. In r²SCAN+rVV10, 76 bound states moved by 0.06 eV on average (5% of the binding), and three were lower by 0.2 to 0.9 eV. 126 reactions' tops moved by 0.15 eV (13% of their mean distance from the gas's level): 12 were lower by 0.2 to 1.3 eV, and 14 higher by 0.2 to 1.0. So the fastest rate at 250 °C moved over a hundredfold on 17 of 75 faces. Both searches share their potentials and their rules for sites, and can miss the same path. These are calculated steps on ideal slabs, and no forecast of whether or where a film grows, even where the methods agree. A rule that we built on such steps called 22 of 50 published cases of selective deposition rightly (44%), where always saying “no selectivity” gets 25."], "members": [{"member": "amorphous SiO₂ with 4.1 OH per nm²", "r²SCAN+rVV10": -0.47, "rev-vdW-DF2": -0.32, "optB88-vdW": -0.51, "HSE06-D3(BJ)": -0.48}, {"member": "amorphous Si₃N₄ with 4.3 NH₂ and 4.3 NH per nm²", "r²SCAN+rVV10": -0.44, "rev-vdW-DF2": -0.32, "optB88-vdW": -0.53, "HSE06-D3(BJ)": -0.41}, {"member": "bare TiN(100)", "rev-vdW-DF2": -0.48}, {"member": "methylated amorphous SiO₂ (a model of SiOCH), with 2.8 Si–CH₃ and 1.4 OH per nm²", "r²SCAN+rVV10": -0.52, "rev-vdW-DF2": -0.42, "optB88-vdW": -0.6, "HSE06-D3(BJ)": -0.5, "ωB97M-V": -0.51}]}, {"quantity": "the energy of the fastest reaction's top on the full layer, from the reactants, in eV", "methods_and_checks": ["Plane-wave PAW DFT on slabs in the DFT code. Learned potentials proposed the structures, r²SCAN+rVV10 converged them, and any other method is a single point on those. Energies have no zero-point terms. Each member has the fastest of its searched reactions, by transition-state theory at 250 °C and 10 Pa, so the sort can change along the series. A product can fall back until its by-product leaves, or until a further step uses it up, which is assumed to take a second. An H atom that splits off an arriving molecule on a metal is assumed not to return. The layer is one packing in a small periodic cell, on an ideal slab, and a missing molecule repeats in every cell. A real layer has a range of gaps, and boundaries and dirt, and can spread aside to make room. A co-reactant can also change it, as by hydrolysing a silane's remaining ligands. So these numbers don't say whether a real film grows. No barrier in a layer has been checked against a measurement. Forty cases on layers were searched again, from another seed and with twice the effort. In r²SCAN+rVV10, 76 bound states moved by 0.06 eV on average (5% of the binding), and three were lower by 0.2 to 0.9 eV. 126 reactions' tops moved by 0.15 eV (13% of their mean distance from the gas's level): 12 were lower by 0.2 to 1.3 eV, and 14 higher by 0.2 to 1.0. So the fastest rate at 250 °C moved over a hundredfold on 17 of 75 faces. Both searches share their potentials and their rules for sites, and can miss the same path. These are calculated steps on ideal slabs, and no forecast of whether or where a film grows, even where the methods agree. A rule that we built on such steps called 22 of 50 published cases of selective deposition rightly (44%), where always saying “no selectivity” gets 25."], "members": [{"member": "amorphous SiO₂ with 4.1 OH per nm²", "note": "[C₄H₁₀O₂Si]H* + RuO₄ → [C₄H₁₀O₂Si]ORuO₂(OH)*, where the inhibitor's group is in square brackets.", "r²SCAN+rVV10": 0.7, "rev-vdW-DF2": 0.78, "optB88-vdW": 0.64, "HSE06-D3(BJ)": 0.73}, {"member": "amorphous Si₃N₄ with 4.3 NH₂ and 4.3 NH per nm²", "note": "[C₄H₁₀O₃Si]H* + RuO₄ → [C₄H₁₀O₃Si]ORuO₂(OH)*, where the inhibitor's group is in square brackets.", "r²SCAN+rVV10": 0.43, "rev-vdW-DF2": 0.52, "optB88-vdW": 0.41, "HSE06-D3(BJ)": 0.41}, {"member": "bare TiN(100)", "note": "[C₄H₁₀O₃Si]H* + RuO₄ → [C₄H₁₀O₃Si]ORuO₂(OH)*, where the inhibitor's group is in square brackets.", "r²SCAN+rVV10": 0.61, "rev-vdW-DF2": 0.7, "optB88-vdW": 0.6}, {"member": "methylated amorphous SiO₂ (a model of SiOCH), with 2.8 Si–CH₃ and 1.4 OH per nm²", "note": "[C₄H₁₀O₃Si]H* + RuO₄ → [C₄H₁₀O₃Si]ORuO₂(OH)*, where the inhibitor's group is in square brackets.", "r²SCAN+rVV10": 0.51, "rev-vdW-DF2": 0.56, "optB88-vdW": 0.44, "HSE06-D3(BJ)": 0.47, "ωB97M-V": 0.64}]}, {"quantity": "the whole precursor's adsorption energy on the layer with one molecule missing, in eV", "methods_and_checks": ["Plane-wave PAW DFT on slabs in the DFT code. Learned potentials proposed the structures, r²SCAN+rVV10 converged them, and any other method is a single point on those. Energies have no zero-point terms. Each member has the fastest of its searched reactions, by transition-state theory at 250 °C and 10 Pa, so the sort can change along the series. A product can fall back until its by-product leaves, or until a further step uses it up, which is assumed to take a second. An H atom that splits off an arriving molecule on a metal is assumed not to return. The layer is one packing in a small periodic cell, on an ideal slab, and a missing molecule repeats in every cell. A real layer has a range of gaps, and boundaries and dirt, and can spread aside to make room. A co-reactant can also change it, as by hydrolysing a silane's remaining ligands. So these numbers don't say whether a real film grows. No barrier in a layer has been checked against a measurement. Forty cases on layers were searched again, from another seed and with twice the effort. In r²SCAN+rVV10, 76 bound states moved by 0.06 eV on average (5% of the binding), and three were lower by 0.2 to 0.9 eV. 126 reactions' tops moved by 0.15 eV (13% of their mean distance from the gas's level): 12 were lower by 0.2 to 1.3 eV, and 14 higher by 0.2 to 1.0. So the fastest rate at 250 °C moved over a hundredfold on 17 of 75 faces. Both searches share their potentials and their rules for sites, and can miss the same path. These are calculated steps on ideal slabs, and no forecast of whether or where a film grows, even where the methods agree. A rule that we built on such steps called 22 of 50 published cases of selective deposition rightly (44%), where always saying “no selectivity” gets 25."], "members": [{"member": "amorphous SiO₂ with 4.1 OH per nm²", "r²SCAN+rVV10": -0.74, "rev-vdW-DF2": -0.52, "optB88-vdW": -0.74, "HSE06-D3(BJ)": -0.67}, {"member": "amorphous Si₃N₄ with 4.3 NH₂ and 4.3 NH per nm²", "r²SCAN+rVV10": -0.84, "rev-vdW-DF2": -0.75, "optB88-vdW": -0.95, "HSE06-D3(BJ)": -0.81}, {"member": "bare TiN(100)", "note": "It's held by a transfer of charge, with no bond, and so this depends on its coverage.", "r²SCAN+rVV10": -1.6, "rev-vdW-DF2": -1.1, "optB88-vdW": -1.39}, {"member": "methylated amorphous SiO₂ (a model of SiOCH), with 2.8 Si–CH₃ and 1.4 OH per nm²", "r²SCAN+rVV10": -0.83, "optB88-vdW": -0.84, "HSE06-D3(BJ)": -0.82}]}, {"quantity": "the energy of the fastest reaction's top on the layer with one molecule missing, from the reactants, in eV", "methods_and_checks": ["Plane-wave PAW DFT on slabs in the DFT code. Learned potentials proposed the structures, r²SCAN+rVV10 converged them, and any other method is a single point on those. Energies have no zero-point terms. Each member has the fastest of its searched reactions, by transition-state theory at 250 °C and 10 Pa, so the sort can change along the series. A product can fall back until its by-product leaves, or until a further step uses it up, which is assumed to take a second. An H atom that splits off an arriving molecule on a metal is assumed not to return. The layer is one packing in a small periodic cell, on an ideal slab, and a missing molecule repeats in every cell. A real layer has a range of gaps, and boundaries and dirt, and can spread aside to make room. A co-reactant can also change it, as by hydrolysing a silane's remaining ligands. So these numbers don't say whether a real film grows. No barrier in a layer has been checked against a measurement. Forty cases on layers were searched again, from another seed and with twice the effort. In r²SCAN+rVV10, 76 bound states moved by 0.06 eV on average (5% of the binding), and three were lower by 0.2 to 0.9 eV. 126 reactions' tops moved by 0.15 eV (13% of their mean distance from the gas's level): 12 were lower by 0.2 to 1.3 eV, and 14 higher by 0.2 to 1.0. So the fastest rate at 250 °C moved over a hundredfold on 17 of 75 faces. Both searches share their potentials and their rules for sites, and can miss the same path. These are calculated steps on ideal slabs, and no forecast of whether or where a film grows, even where the methods agree. A rule that we built on such steps called 22 of 50 published cases of selective deposition rightly (44%), where always saying “no selectivity” gets 25."], "members": [{"member": "amorphous SiO₂ with 4.1 OH per nm²", "note": "[C₄H₁₀O₂Si]H* + RuO₄ → [C₄H₁₀O₂Si]ORuO₂(OH)*, where the inhibitor's group is in square brackets.", "r²SCAN+rVV10": 0.47, "rev-vdW-DF2": 0.6, "optB88-vdW": 0.44, "HSE06-D3(BJ)": 0.42}, {"member": "amorphous Si₃N₄ with 4.3 NH₂ and 4.3 NH per nm²", "note": "[C₄H₁₀O₃Si]H* + RuO₄ → [C₄H₁₀O₃Si]ORuO₂(OH)*, where the inhibitor's group is in square brackets.", "r²SCAN+rVV10": 0.5, "rev-vdW-DF2": 0.52, "optB88-vdW": 0.42, "HSE06-D3(BJ)": 0.45}, {"member": "methylated amorphous SiO₂ (a model of SiOCH), with 2.8 Si–CH₃ and 1.4 OH per nm²", "note": "C–H* + RuO₄ → C–(RuO₄·H)*.", "r²SCAN+rVV10": 0.46, "optB88-vdW": 0.5, "HSE06-D3(BJ)": 0.49}]}]}